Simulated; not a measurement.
{"property": "how strain changes a point defect's energies", "host": "cuprite Cu2O", "formula": "Cu2O", "defect": "a vacancy of O", "symbol": "v_O", "method": "Plane-wave PAW DFT, in a supercell of 120 sites with one k-point away from Γ, Gaussian smearing of 0.01 eV and no symmetry, at 0 K and without vibrations, dispersion or spin–orbit coupling. Each charge starts from its own lowest site, structure and spin, which a search of many sites, rebonded shapes and random moves had found in r²SCAN and HSE06, without strain and with an older build. HSE06 relaxed the atoms to 0.005 eV/Å without strain, and to 0.01 at each strain of the series. DD-r²SCAN and r²SCAN each moved the atoms again, without strain. Each method has its own lattice and elastic constants, and its cutoff's middle is 510 eV in HSE06, 570 eV in DD-r²SCAN and 570 eV in r²SCAN. DD-r²SCAN is a dielectric-dependent global hybrid on r²SCAN, whose 12.1% of exact exchange is the inverse of r²SCAN's optical permittivity. Each relaxed cell was searched for lower electronic states. A strained one starts from the unstrained structure and magnetic order, so another form may come lower under strain. Dipoles come from the stress less the perfect supercell's, averaged over the defect's own symmetry.", "known_error": "Against measurements, and as a share of their mean size, HSE06 missed the volumes of 12 dopants in Si, Ge, GaAs and diamond by 20% on average, the pressure shifts of 16 levels in Si, Ge, GaAs and InP by 19%, and the traceless dipoles of 6 defects in Si and diamond by 26%, with every clear sign right. Most of those levels' shifts are largely the band's own. No other host was checked, and so no oxide or nitride.", "definitions": "Strain and stress are positive in tension. The conventional cell's a lies along x and its b in the plane of x and y, and tensors are listed as xx, yy, zz, yz, xz and xy. The elastic dipole is minus the formation energy's slope in the strain, with the atoms' chemical potentials fixed. The relaxation volume is that energy's slope in the pressure, where 1 Å³ is 6.24 meV/GPa. It's the crystal's change of volume at a fixed number of sites. An atom's listed neighbours are only its nearest, and may leave out bonds that are over about a tenth longer. So these volumes and the series leave out the new site that a vacancy's atom may take elsewhere, which its formation volume and enthalpy would include. Under biaxial strain the crystal is a film on the named plane with a free face, and under uniaxial stress a bar along the named direction with free sides, both by linear elasticity. The values hold only for the printed form and its copies under the host's symmetry. Any form on an unlike site or along an unlike bond wasn't strained, though it can lie close in energy and have slopes of the other sign.", "notes": [], "host_crystal": {"space_group": "Pn-3m", "a_b_c_Å": {"HSE06": [4.282, 4.282, 4.282], "DD-r²SCAN": [4.249, 4.249, 4.249], "r²SCAN": [4.247, 4.247, 4.247]}, "volume_per_atom_Å3": {"HSE06": 13.08, "DD-r²SCAN": 12.78, "r²SCAN": 12.77}, "bulk_modulus_GPa": {"HSE06": 114, "DD-r²SCAN": 126, "r²SCAN": 128}, "elastic_constants_in_HSE06_GPa": {"C11": 127, "C12": 108, "C44": 13}, "band_gap_eV": {"HSE06": 1.97, "DD-r²SCAN": 1.83, "r²SCAN": 0.79}, "gap_under_pressure_meV_per_GPa": {"HSE06": 23.9, "DD-r²SCAN": 20.7, "r²SCAN": 18.2}}, "states": [{"charge": 0, "net_spin_μB": 0, "structure_in_HSE06": {"point_group_within_0.1_Å": "-43m", "in_words": "A site of O, which in the perfect crystal has 4 neighbours at a mean 1.85 Å, is empty, with 4 Cu at 1.53 Å from its middle. The host's other largest moves are Cu by 0.32 Å, Cu by 0.32 Å, Cu by 0.32 Å and Cu by 0.32 Å.", "nearest_atoms_Å": ["Cu 0.88 0.88 0.89", "Cu 0.88 -0.88 -0.88", "Cu -0.89 -0.88 0.89", "Cu -0.89 0.88 -0.88"]}, "elastic_dipole_eV": {"HSE06": [-12.9, -12.9, -12.9, 0.0, 0.0, 0.0], "DD-r²SCAN": [-14.9, -14.9, -14.9, 0.0, 0.0, 0.0], "r²SCAN": [-15.5, -15.5, -15.5, 0.0, 0.0, 0.0]}, "relaxation_volume_Å3": {"HSE06": -18.2, "DD-r²SCAN": -18.9, "r²SCAN": -19.5}, "slopes_of_the_formation_energy": {"meV_per_%_of_biaxial_strain": {"(0 0 1)": {"HSE06": 39, "DD-r²SCAN": 37, "r²SCAN": 39}}, "meV_per_%_of_strain_under_uniaxial_stress": {"[1 1 0]": {"HSE06": 13, "DD-r²SCAN": 11, "r²SCAN": 8}}}}], "agreement_of_the_methods": "Each of the defect's volumes and slopes has 3 methods. Of the 3 that aren't close to zero, they agree on every sign, and their range is a median 7% of the largest size.", "series_in_HSE06": {"hydrostatic_pressure": {"volume_change_%": [-1.5, 0.0, 1.5], "pressure_GPa": [1.77, 0.0, -1.64], "band_gap_eV": [2.007, 1.966, 1.925], "charge_0": {"change_in_formation_energy_meV": [-201, 0, 186], "mean_distance_from_an_empty_site_of_O_to_its_neighbours_Å": [1.517, 1.529, 1.542]}}, "biaxial_strain_on_(0 0 1)": {"strain_%": [-2.0, -1.0, 0.0, 1.0, 2.0], "stress_GPa": [-1.04, -0.52, 0.0, 0.51, 1.02], "volume_change_per_unit_strain": 0.3, "band_gap_eV": [1.921, 1.945, 1.966, 1.904, 1.847], "charge_0": {"change_in_formation_energy_meV": [-76, -37, 0, 36, 72], "mean_distance_from_an_empty_site_of_O_to_its_neighbours_Å": [1.524, 1.527, 1.529, 1.532, 1.534]}}, "uniaxial_stress_along_[1 1 0]": {"strain_%": [-1.0, 0.0, 1.0], "stress_GPa": [-0.35, 0.0, 0.35], "volume_change_per_unit_strain": 0.1, "band_gap_eV": [1.945, 1.966, 1.945], "charge_0": {"change_in_formation_energy_meV": [-11, 0, 13], "mean_distance_from_an_empty_site_of_O_to_its_neighbours_Å": [1.528, 1.529, 1.53]}}}, "run_times": ["HSE06 relaxation and search for lower states of the perfect supercell, in the DFT code (120 atoms): 37 s on one H200.", "HSE06 relaxation and search for lower states, in the DFT code (119 atoms): 37 s on one H200.", "HSE06 relaxations and searches for lower states under strain of the perfect supercell, in the DFT code, 3 runs (120 atoms): 63 to 123 s each on one H200.", "HSE06 relaxations and searches for lower states under strain, in the DFT code (119 atoms): 232 s on one H200.", "DD-r²SCAN relaxation and search for lower states of the perfect supercell, in the DFT code (120 atoms): 50 s on one H100.", "DD-r²SCAN relaxation and search for lower states, in the DFT code (119 atoms): 57 s on one H200.", "r²SCAN relaxation and search for lower states of the perfect supercell, in the DFT code (120 atoms): 319 s on 8 vCPUs (AMD EPYC).", "r²SCAN relaxation and search for lower states, in the DFT code (119 atoms): 310 s on 8 vCPUs (Intel Xeon)."]}